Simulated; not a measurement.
{"material": "Cmcm ZrSi₂(001) on R3m ZrCl₂(0001)", "family": "metals on semiconductors and insulators", "design": {"substrate": "ZrCl2", "film": "ZrSi2", "fit": 1}, "method": "One abrupt interface between two stoichiometric slabs in vacuum, at 0 K, with the film strained to the substrate. Each crystal was relaxed beforehand in r²SCAN+rVV10 in VASP. The learned potential PET-MAD ranked its faces and endings, and with D3 chose the arrangement, and but for a ferromagnet set the film's thinning and inner displacements and each slab's far face, which DFT holds as they are. r²SCAN+rVV10 in our DFT code (PAW, 480 eV, dipole correction) relaxed up to 6 Å on each side of the interface, and the same atoms of each slab alone, for up to three pairs of endings. The values are those of the pair with the highest work of separation less what its two cuts cost in the potential. Band edges are those of the unstrained bulk crystals in HSE06, plus any spin–orbit shift from r²SCAN in VASP, lined up by the atoms' potentials in each slab's middle, and followed to the interface along any field there.", "check_against_measurements": {"summary": "The barriers were compared with published measurements on 249 pairs, whatever face was measured and with a pair's two barriers related by its measured gap, and were 0.45 eV off for electrons and 0.53 for holes (root mean square), with the largest misses on wide gaps. Their differences between two substrates under one metal beat predicting none, though for electrons only narrowly without the gaps of over 5 eV, but those between two metals on one substrate didn't: they were 0.44 eV off against 0.38, though 70% of those measured at 0.2 eV or more had the right sign. The works were compared with those of 62 pairs, mostly from liquid drops on ceramics or glass and then raised by 28% (the median by which the solid metals' calculated surface energies exceed their liquids' measured surface tensions), and were 0.76 J/m² too high on average, most of all on nitrides, SiC and diamond, and their differences were worse than predicting none (1.04 against 0.54 J/m²). The dipole is unchecked. Where two metals' barriers were calculated to differ by 0.65 eV or more, the measured difference was typically a third of that, so a ranking of metals is the calculation's, and may not hold in real contacts. The 25 electron barriers that were calculated at 0.6 eV or less, with 1.5 eV or more for holes, were 0.5 eV too low on average. About a fifth of the library was added after this comparison: most of its magnets, ordered alloys and semimetals, every crystal of over 24 atoms, and those with Pr, Nd or a noble gas. Eleven electron barriers with those metals, seven of them Cr's, were then 0.77 eV off, or 0.43 without Cr on BN, which was 2.2 eV too low. Three more were stopped unfinished.", "properties": {"electron barrier": {"bar": "missed, with an error in a change of substrate of 0.63 eV, against a bar of 0.40 and 1.31 for predicting no change", "least_change_taken_as_resolved": "0.65 eV"}, "hole barrier": {"bar": "missed, with an error in a change of substrate of 0.80 eV, against a bar of 0.40 and 1.71 for predicting no change", "least_change_taken_as_resolved": "0.8 eV"}}, "failed": {"a barrier's change between two metals on one substrate": "an error of 0.44 eV, against a bar of 0.40 and 0.38 for predicting no change", "work of separation": "an error in a change of 1.04 J/m², against a bar of 0.45 and 0.54 for predicting no change"}}, "known_limit": "Against measurements of liquid metals on crystals with a gap, this method's works of separation did worse than predicting no change. They are those of ideal, clean faces, and can be many times the measured ones, above all on diamond, SiC and nitrides. Our DFT code often warns that a k-mesh, which is shifted off Γ, lacks the crystal's symmetry. For 107 bulk crystals with that warning, the HSE06 gaps were within 0.1 eV of VASP's. Its effect on the slabs is untested.", "warnings": ["Nothing tests whether the two crystals would react, or whether this interface could be grown. Other faces, endings or oxygen contents can give very different values."], "substrate": {"formula": "ZrCl2", "space_group": "R3m", "lattice_lengths_A": [3.389, 3.389, 19.423], "face": "(0001)", "cells_in_the_ending": 1, "outer_planes_before_relaxing": "Cl, Zr at 1.7 Å", "hse06_gap_eV": 1.37, "spin_orbit_coupling_included": true, "bare_ionisation_energy_eV": 4.35, "bare_electron_affinity_eV": 2.99}, "film": {"formula": "ZrSi2", "space_group": "Cmcm", "lattice_lengths_A": [3.682, 14.811, 3.664], "face": "(001)", "cells_in_the_ending": 1, "outer_planes_before_relaxing": "ZrSi₂, ZrSi₂ at 1.8 Å", "bare_work_function_eV": 4.42}, "fit": "4 cells of ZrSi₂(001) on 11 of ZrCl₂(0001), with [310] along [41-50], in 109.4 Å² and 216 atoms; the film is strained by +3.5% and −3.1% in the plane and +0.0% along its normal", "values": {"electron_barrier_eV": 0.94, "hole_barrier_eV": 0.42, "work_of_separation_J_per_m2": 0.3, "shortest_distance_across_A": 3.29, "interface_dipole_eV": 0.49}, "standard_errors": {}, "definitions": {"electron_barrier_eV": "The substrate's conduction edge less the Fermi level.", "hole_barrier_eV": "The Fermi level less the substrate's valence edge.", "work_of_separation_J_per_m2": "The energy to part the interface into two relaxed slabs, with the film still strained.", "shortest_distance_across_A": "The shortest distance between an atom of the substrate and one of the film.", "interface_dipole_eV": "How far joining raises the film's levels against the substrate's, from where a common vacuum level puts them."}, "search": ["the learned potential PET-MAD, with D3's dispersion, relaxed 32 placings, and has a work of separation of 0.30 J/m² for this one", "ZrCl₂ ends, before relaxing and in one cell of its face, in Cl, Zr at 1.7 Å", "ZrSi₂ ends, before relaxing and in one cell of its face, in ZrSi₂, ZrSi₂ at 1.8 Å"], "other_endings": [], "bonding": "shortest distance across 3.29 Å (Zr–Cl, the film's atom first); contacts within 1.17 times their covalent radii and 0.7 Å of both atoms' shortest: none", "structure": {"cell_A": [[-1.694, 8.805, 0.0], [-11.861, -2.935, 0.0], [0.0, 0.0, 50.4]], "symbols": "Cl Zr Cl Cl Zr Cl Cl Zr Cl Cl Zr Cl Cl Zr Cl Cl Zr Cl Cl Zr Cl Cl Zr Cl Cl Zr Cl Cl Zr Cl Cl Zr Cl Cl Zr Cl Cl Zr Cl Cl Zr Cl Cl Zr Cl Cl Zr Cl Cl Zr Cl Cl Zr Cl Cl Zr Cl Cl Zr Cl Cl Zr Cl Cl Zr Cl Cl Zr Cl Cl Zr Cl Cl Zr Cl Cl Zr Cl Cl Zr Cl Cl Zr Cl Cl Zr Cl Cl Zr Cl Cl Zr Cl Cl Zr Cl Cl Zr Cl Cl Zr Cl Cl Zr Cl Cl Zr Cl Cl Zr Cl Cl Zr Cl Cl Zr Cl Cl Zr Cl Cl Zr Cl Cl Zr Cl Cl Zr Cl Cl Zr Cl Zr Si Si Zr Si Si Zr Si Si Zr Si Si Zr Si Si Zr Si Si Zr Si Si Zr Si Si Zr Si Si Zr Si Si Zr Si Si Zr Si Si Zr Si Si Zr Si Si Zr Si Si Zr Si Si Zr Si Si Zr Si Si Zr Si Si Zr Si Si Zr Si Si Zr Si Si Zr Si Si Zr Si Si Zr Si Si Zr Si Si Zr Si Si Zr Si Si", "substrate_atoms": 132, "positions_from_the_learned_potential_A": [[-8.47, 0.98, 6.58], [-8.47, 2.93, 8.3], [-8.47, 0.98, 10.01], [-8.47, 2.93, 13.03], [-10.17, 1.96, 14.75], [-10.17, 0.0, 16.46], [-10.17, 1.96, 19.51], [-8.47, 0.98, 21.22], [-10.17, 1.96, 22.94], [-8.46, 0.98, 25.95], [-8.47, 2.94, 27.68], [-8.51, 0.97, 29.4], [-10.17, 3.91, 6.58], [-10.17, 5.87, 8.3], [-10.17, 3.91, 10.01], [-10.17, 5.87, 13.03], [-11.86, 4.89, 14.75], [-11.86, 2.93, 16.46], [-11.86, 4.89, 19.51], [-10.17, 3.91, 21.22], [-11.86, 4.89, 22.94], [-10.15, 3.92, 25.95], [-10.16, 5.88, 27.68], [-10.16, 3.92, 29.39], [-5.08, 0.98, 6.58], [-5.08, 2.93, 8.3], [-5.08, 0.98, 10.01], [-5.08, 2.93, 13.03], [-6.78, 1.96, 14.75], [-6.78, 0.0, 16.46], [-6.78, 1.96, 19.51], [-5.08, 0.98, 21.22], [-6.78, 1.96, 22.94], [-5.07, 0.96, 25.98], [-5.08, 2.93, 27.69], [-5.09, 0.98, 29.42], [-6.78, 3.91, 6.58], [-6.78, 5.87, 8.3], [-6.78, 3.91, 10.01], [-6.78, 5.87, 13.03], [-8.47, 4.89, 14.75], [-8.47, 2.93, 16.46], [-8.47, 4.89, 19.51], [-6.78, 3.91, 21.22], [-8.47, 4.89, 22.94], [-6.77, 3.92, 25.98], [-6.76, 5.88, 27.72], [-6.78, 3.89, 29.41], [-8.47, 6.85, 6.58], [-6.78, 0.0, 8.3], [-8.47, 6.85, 10.01], [-6.78, -0.0, 13.03], [-8.47, -0.98, 14.75], [-10.17, 5.87, 16.46], [-8.47, -0.98, 19.51], [-8.47, 6.85, 21.22], [-8.47, -0.98, 22.94], [-8.45, 6.85, 25.97], [-6.78, 0.0, 27.69], [-8.49, 6.88, 29.45], [-1.69, 0.98, 6.58], [-1.7, 2.93, 8.3], [-1.69, 0.98, 10.01], [-1.69, 2.93, 13.03], [-3.39, 1.96, 14.75], [-3.39, 0.0, 16.46], [-3.39, 1.96, 19.51], [-1.69, 0.98, 21.22], [-3.39, 1.96, 22.94], [-1.71, 0.95, 25.96], [-1.68, 2.91, 27.66], [-1.68, 0.97, 29.41], [-3.39, 3.91, 6.58], [-3.39, 5.87, 8.3], [-3.39, 3.91, 10.01], [-3.39, 5.87, 13.03], [-5.08, 4.89, 14.75], [-5.08, 2.93, 16.46], [-5.08, 4.89, 19.51], [-3.39, 3.91, 21.22], [-5.08, 4.89, 22.94], [-3.39, 3.9, 25.96], [-3.4, 5.87, 27.69], [-3.35, 3.89, 29.38], [-5.08, 6.85, 6.58], [-3.39, 0.0, 8.3], [-5.08, 6.85, 10.01], [-3.39, -0.0, 13.03], [-5.08, -0.98, 14.75], [-6.78, 5.87, 16.46], [-5.08, -0.98, 19.51], [-5.08, 6.85, 21.22], [-5.08, -0.98, 22.94], [-5.09, 6.84, 25.98], [-3.39, -0.03, 27.72], [-5.06, 6.81, 29.53], [-10.17, -1.96, 6.58], [-10.17, 0.0, 8.3], [-10.17, -1.96, 10.01], [-10.17, -0.0, 13.03], [-11.86, -0.98, 14.75], [-11.86, -2.93, 16.46], [-11.86, -0.98, 19.51], [-10.17, -1.96, 21.22], [-11.86, -0.98, 22.94], [-10.16, -1.97, 25.94], [-10.17, -0.0, 27.64], [-10.18, -1.96, 29.36], [-11.86, 0.98, 6.58], [-11.86, 2.93, 8.3], [-11.86, 0.98, 10.01], [-11.86, 2.93, 13.03], [-1.69, 4.89, 14.75], [-1.69, 2.93, 16.46], [-1.69, 4.89, 19.51], [-11.86, 0.98, 21.22], [-1.69, 4.89, 22.94], [-11.86, 0.98, 25.93], [-11.84, 2.94, 27.65], [-11.85, 0.98, 29.38], [-1.69, 6.85, 6.58], [-0.0, 0.0, 8.3], [-1.69, 6.85, 10.01], [-1.69, 8.8, 13.03], [-3.39, 7.83, 14.75], [-3.39, 5.87, 16.46], [-3.39, 7.83, 19.51], [-1.69, 6.85, 21.22], [-3.39, 7.83, 22.94], [-1.7, 6.83, 25.95], [-1.7, 8.79, 27.66], [-1.67, 6.82, 29.4], [-6.78, -0.96, 43.58], [-4.29, 3.79, 43.82], [-4.18, 0.18, 43.51], [-3.12, 2.16, 41.9], [-7.14, 6.39, 41.82], [-5.8, 0.96, 41.87], [-6.79, -0.93, 39.99], [-4.5, 3.57, 40.01], [-4.14, 0.26, 39.97], [-3.14, 2.15, 38.18], [-7.13, 6.43, 38.18], [-5.79, 0.97, 38.18], [-6.79, -0.93, 36.37], [-4.49, 3.59, 36.34], [-4.14, 0.26, 36.37], [-3.12, 2.18, 34.46], [-7.12, 6.42, 34.53], [-5.81, 0.95, 34.48], [-6.78, -0.97, 32.74], [-4.32, 3.79, 32.57], [-4.16, 0.21, 32.83], [-10.17, 0.51, 43.58], [-7.68, 5.25, 43.82], [-7.57, 1.65, 43.51], [-6.51, 3.63, 41.9], [-8.83, -0.94, 41.82], [-9.19, 2.43, 41.87], [-10.18, 0.54, 39.99], [-7.89, 5.04, 40.01], [-7.53, 1.73, 39.97], [-6.53, 3.62, 38.18], [-8.83, -0.91, 38.18], [-9.18, 2.43, 38.18], [-10.18, 0.54, 36.37], [-7.88, 5.05, 36.34], [-7.53, 1.73, 36.38], [-6.5, 3.64, 34.47], [-8.81, -0.91, 34.53], [-9.19, 2.42, 34.48], [-10.17, 0.51, 32.75], [-7.67, 5.24, 32.57], [-7.54, 1.66, 32.84], [-1.7, 4.91, 43.58], [-9.38, -2.08, 43.82], [-10.95, 3.12, 43.51], [-9.9, 5.1, 41.9], [-12.22, 0.52, 41.82], [-12.58, 3.9, 41.87], [-1.7, 4.94, 39.99], [-9.58, -2.3, 40.01], [-10.91, 3.2, 39.97], [-9.92, 5.08, 38.18], [-12.22, 0.56, 38.18], [-12.57, 3.9, 38.18], [-1.71, 4.95, 36.37], [-9.57, -2.28, 36.34], [-10.92, 3.2, 36.37], [-9.89, 5.11, 34.46], [-12.21, 0.55, 34.53], [-12.58, 3.89, 34.48], [-1.7, 4.91, 32.76], [-9.37, -2.08, 32.57], [-10.94, 3.13, 32.83], [-5.08, 6.38, 43.58], [-0.9, 2.32, 43.82], [-2.48, 7.52, 43.51], [-11.59, -2.24, 41.9], [-3.75, 4.93, 41.82], [-2.41, -0.51, 41.87], [-5.09, 6.41, 39.99], [-1.11, 2.1, 40.01], [-2.44, 7.6, 39.97], [-11.62, -2.25, 38.18], [-3.74, 4.96, 38.18], [-2.4, -0.5, 38.18], [-5.1, 6.42, 36.37], [-1.11, 2.12, 36.34], [-2.45, 7.6, 36.37], [-11.59, -2.23, 34.46], [-3.74, 4.97, 34.53], [-2.42, -0.51, 34.48], [-5.08, 6.39, 32.72], [-0.92, 2.31, 32.57], [-2.47, 7.55, 32.84]], "relaxed_positions_A": [[-8.47, 0.98, 6.58], [-8.47, 2.93, 8.3], [-8.47, 0.98, 10.01], [-8.47, 2.93, 13.03], [-10.17, 1.96, 14.75], [-10.17, 0.0, 16.46], [-10.17, 1.96, 19.51], [-8.47, 0.98, 21.22], [-10.17, 1.96, 22.94], [-8.46, 0.98, 25.95], [-8.47, 2.94, 27.67], [-8.5, 0.98, 29.36], [-10.17, 3.91, 6.58], [-10.17, 5.87, 8.3], [-10.17, 3.91, 10.01], [-10.17, 5.87, 13.03], [-11.86, 4.89, 14.75], [-11.86, 2.93, 16.46], [-11.86, 4.89, 19.51], [-10.17, 3.91, 21.22], [-11.86, 4.89, 22.94], [-10.15, 3.92, 25.95], [-10.16, 5.87, 27.67], [-10.17, 3.92, 29.37], [-5.08, 0.98, 6.58], [-5.08, 2.93, 8.3], [-5.08, 0.98, 10.01], [-5.08, 2.93, 13.03], [-6.78, 1.96, 14.75], [-6.78, 0.0, 16.46], [-6.78, 1.96, 19.51], [-5.08, 0.98, 21.22], [-6.78, 1.96, 22.94], [-5.07, 0.97, 25.97], [-5.08, 2.93, 27.68], [-5.09, 0.99, 29.39], [-6.78, 3.91, 6.58], [-6.78, 5.87, 8.3], [-6.78, 3.91, 10.01], [-6.78, 5.87, 13.03], [-8.47, 4.89, 14.75], [-8.47, 2.93, 16.46], [-8.47, 4.89, 19.51], [-6.78, 3.91, 21.22], [-8.47, 4.89, 22.94], [-6.77, 3.92, 25.98], [-6.78, 5.87, 27.71], [-6.78, 3.9, 29.4], [-8.47, 6.85, 6.58], [-6.78, 0.0, 8.3], [-8.47, 6.85, 10.01], [-6.78, 0.0, 13.03], [-8.47, -0.98, 14.75], [-10.17, 5.87, 16.46], [-8.47, -0.98, 19.51], [-8.47, 6.85, 21.22], [-8.47, -0.98, 22.94], [-8.45, 6.85, 25.98], [-6.78, 0.0, 27.68], [-8.49, 6.87, 29.42], [-1.69, 0.98, 6.58], [-1.7, 2.93, 8.3], [-1.69, 0.98, 10.01], [-1.69, 2.93, 13.03], [-3.39, 1.96, 14.75], [-3.39, 0.0, 16.46], [-3.39, 1.96, 19.51], [-1.69, 0.98, 21.22], [-3.39, 1.96, 22.94], [-1.71, 0.96, 25.96], [-1.69, 2.92, 27.65], [-1.68, 0.97, 29.38], [-3.39, 3.91, 6.58], [-3.39, 5.87, 8.3], [-3.39, 3.91, 10.01], [-3.39, 5.87, 13.03], [-5.08, 4.89, 14.75], [-5.08, 2.93, 16.46], [-5.08, 4.89, 19.51], [-3.39, 3.91, 21.22], [-5.08, 4.89, 22.94], [-3.39, 3.91, 25.96], [-3.38, 5.86, 27.68], [-3.35, 3.9, 29.36], [-5.08, 6.85, 6.58], [-3.39, 0.0, 8.3], [-5.08, 6.85, 10.01], [-3.39, 0.0, 13.03], [-5.08, -0.98, 14.75], [-6.78, 5.87, 16.46], [-5.08, -0.98, 19.51], [-5.08, 6.85, 21.22], [-5.08, -0.98, 22.94], [-5.09, 6.84, 25.99], [-3.39, -0.01, 27.7], [-5.07, 6.82, 29.47], [-10.17, -1.96, 6.58], [-10.17, 0.0, 8.3], [-10.17, -1.96, 10.01], [-10.17, 0.0, 13.03], [-11.86, -0.98, 14.75], [-11.86, -2.93, 16.46], [-11.86, -0.98, 19.51], [-10.17, -1.96, 21.22], [-11.86, -0.98, 22.94], [-10.16, -1.97, 25.94], [-10.16, -0.01, 27.64], [-10.18, -1.96, 29.34], [-11.86, 0.98, 6.58], [-11.86, 2.93, 8.3], [-11.86, 0.98, 10.01], [-11.86, 2.93, 13.03], [-1.69, 4.89, 14.75], [-1.69, 2.93, 16.46], [-1.69, 4.89, 19.51], [-11.86, 0.98, 21.22], [-1.69, 4.89, 22.94], [-11.86, 0.97, 25.93], [-11.85, 2.93, 27.64], [-11.85, 0.98, 29.35], [-1.69, 6.85, 6.58], [-0.0, 0.0, 8.3], [-1.69, 6.85, 10.01], [-1.69, 8.8, 13.03], [-3.39, 7.83, 14.75], [-3.39, 5.87, 16.46], [-3.39, 7.83, 19.51], [-1.69, 6.85, 21.22], [-3.39, 7.83, 22.94], [-1.7, 6.84, 25.95], [-1.7, 8.79, 27.66], [-1.67, 6.83, 29.37], [-6.76, -0.96, 43.63], [-4.27, 3.79, 43.87], [-4.16, 0.18, 43.56], [-3.1, 2.17, 41.95], [-7.12, 6.39, 41.87], [-5.78, 0.96, 41.91], [-6.77, -0.92, 40.04], [-4.48, 3.57, 40.06], [-4.12, 0.26, 40.02], [-3.13, 2.15, 38.23], [-7.12, 6.43, 38.23], [-5.77, 0.97, 38.23], [-6.78, -0.94, 36.4], [-4.46, 3.6, 36.37], [-4.13, 0.26, 36.38], [-3.09, 2.18, 34.49], [-7.11, 6.44, 34.55], [-5.82, 0.95, 34.5], [-6.81, -0.98, 32.76], [-4.34, 3.77, 32.63], [-4.19, 0.2, 32.84], [-10.15, 0.51, 43.63], [-7.66, 5.25, 43.87], [-7.55, 1.65, 43.56], [-6.49, 3.63, 41.95], [-8.82, -0.94, 41.87], [-9.17, 2.43, 41.91], [-10.16, 0.54, 40.04], [-7.87, 5.04, 40.06], [-7.51, 1.73, 40.02], [-6.52, 3.62, 38.23], [-8.81, -0.91, 38.23], [-9.16, 2.43, 38.23], [-10.17, 0.53, 36.4], [-7.85, 5.06, 36.37], [-7.52, 1.73, 36.39], [-6.48, 3.65, 34.5], [-8.8, -0.89, 34.56], [-9.21, 2.42, 34.51], [-10.19, 0.5, 32.78], [-7.7, 5.23, 32.62], [-7.57, 1.66, 32.85], [-1.68, 4.91, 43.63], [-9.36, -2.08, 43.87], [-10.94, 3.12, 43.56], [-9.88, 5.1, 41.95], [-12.21, 0.52, 41.87], [-12.56, 3.9, 41.91], [-1.69, 4.94, 40.04], [-9.57, -2.3, 40.06], [-10.9, 3.2, 40.02], [-9.9, 5.09, 38.23], [-12.2, 0.56, 38.23], [-12.55, 3.9, 38.23], [-1.7, 4.93, 36.4], [-9.54, -2.28, 36.37], [-10.91, 3.2, 36.38], [-9.87, 5.11, 34.49], [-12.2, 0.57, 34.56], [-12.6, 3.89, 34.51], [-1.73, 4.9, 32.78], [-9.4, -2.09, 32.63], [-10.98, 3.13, 32.85], [-5.07, 6.38, 43.63], [-0.89, 2.32, 43.87], [-2.46, 7.52, 43.56], [-11.58, -2.24, 41.95], [-3.73, 4.93, 41.87], [-2.39, -0.5, 41.91], [-5.08, 6.41, 40.04], [-1.09, 2.11, 40.06], [-2.42, 7.6, 40.02], [-11.6, -2.25, 38.23], [-3.73, 4.96, 38.23], [-2.38, -0.5, 38.23], [-5.09, 6.4, 36.41], [-1.07, 2.12, 36.37], [-2.44, 7.6, 36.38], [-11.56, -2.22, 34.49], [-3.74, 4.98, 34.56], [-2.44, -0.51, 34.5], [-5.11, 6.38, 32.73], [-0.93, 2.31, 32.62], [-2.5, 7.54, 32.84]], "largest_force_eV_per_A": 0.057}, "run_times": ["structure search with the learned potential PET-MAD and D3 (216 atoms): 161 s on 16 vCPUs (Intel Xeon).", "r²SCAN+rVV10 potentials and edges of a bulk crystal in our DFT code (3 atoms): 5 s on 16 vCPUs (AMD EPYC).", "HSE06 band edges of a bulk crystal in our DFT code (3 atoms): 15 s on 16 vCPUs (Intel Xeon).", "r²SCAN+rVV10 relaxation of a slab in our DFT code, 3 runs (84 to 216 atoms): 47 to 733 s each on 16 vCPUs (AMD EPYC).", "r²SCAN+rVV10 single point of a slab in our DFT code (216 atoms): 497 s on 60 vCPUs (AMD EPYC).", "r²SCAN+rVV10 single point of a slab in our DFT code, 2 runs (84 to 132 atoms): 33 to 167 s each on 16 vCPUs (AMD EPYC)."]}